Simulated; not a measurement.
{"property": "energy of a planar fault in a random alloy", "host": "Cu", "host_structure": "fcc", "alloy": "Cu(1−x)Ga(x) at x = 0.167", "fault": "midpoint of the slip by 1/6[1 1 -2] on (1 1 1)", "series": ["The midpoint of the slip by 1/6[1 1 -2] on (1 1 1) in fcc Cu(1−x)Ga(x)"], "definition": "The energy is the excess over the same cell before it slips, for each unit of area. The midpoint lies at or near the top of the slip's barrier. It's the mean over six planes, each slipped in turn, with no atoms changing places, and so with no segregation. The alloy is taken as random, in the host's structure, and needn't be stable so.", "method": "r²SCAN in our DFT code, with plane waves and PAW, in a leaning periodic cell of 72 atoms with no vacuum, and one fault in its 13 Å. The cell is a special quasirandom one of our own making, with as many guests in each plane, annealed so that their pairs, and the changes in those on slipping, are near a random alloy's. Its volume and atoms were relaxed. After each slip the atoms and the cell's height relaxed again, with each atomic plane's centre held sideways. The plane waves faded out smoothly about a cutoff of 450 eV, with Gaussian smearing of 0.2 eV, and energies are taken to zero width. It was relaxed on 3×3×2 k-points, and its energy is on 6×6×4. Our DFT code's search for lower electronic states ran on each final structure, on the coarser mesh, and included magnetic ones. PBEsol and RPBE repeated every slip as single points on r²SCAN's structures, at 360 and 360 eV. The structures were scaled by 0.997 for PBEsol and 1.027 for RPBE, which brings the pure host to that functional's own volume. As one of a random few per cent, r²SCAN's single points were repeated in VASP 6.6.1, at 520 eV and from our DFT code's moments, on the coarser mesh and with our DFT code's change to the finer one added. There is no spin–orbit coupling, and no vibration or temperature. r²SCAN took 3 such cells, from different seeds, and the energy is their mean. The other methods took the first alone, and add r²SCAN's change from that to the mean. The details below are the first's.", "known_errors": "The energy of slip hasn't been checked against measurements. Denser k-meshes moved three metallic alloys' energies by about 2 mJ/m² or less, which is up to a third of a small one. Six pure metals in this short cell were within 3 mJ/m² of their own records, which is 16% for Ag. Dilute cells from different seeds can be alike, and then understate the error. ", "fault_energy_mJ_per_m2": {"r2SCAN": 133, "PBEsol": 133, "RPBE": 111, "r2SCAN in VASP": 131}, "agreement": "The methods agree on the sign. They span 22, or 17% of their mean size.", "by_cell_r2SCAN_mJ_per_m2": [135, 131, 133], "by_slip_mJ_per_m2": {"r2SCAN": [127, 153, 118, 142, 153, 114], "PBEsol": [127, 153, 120, 142, 152, 115], "RPBE": [106, 126, 99.9, 117, 127, 96.2], "r2SCAN in VASP": [125, 151, 116, 139, 152, 112]}, "standard_deviation_of_single_slips_r2SCAN_mJ_per_m2": 17.4, "at_the_fault_r2SCAN": {"on_the_coarser_mesh_mJ_per_m2": 125, "expansion_along_the_normal_ang": 0.05, "bonds_across_a_plane": {"Cu–Cu": {"count": 18.2, "mean_ang": 2.543}, "Cu–Ga": {"count": 8.8, "mean_ang": 2.621}, "Ga–Ga": {"count": 0.7, "mean_ang": 2.635}}}, "before_the_slip_r2SCAN": {"a_ang": 3.632, "a_over_the_host's": 1.0158, "bonds_in_the_cell": {"Cu–Cu": {"count": 300.0, "mean_ang": 2.563}, "Cu–Ga": {"count": 120.0, "mean_ang": 2.568}, "Ga–Ga": {"count": 12.0, "mean_ang": 2.724}}, "mean_bader_charges_e": {"Cu": -0.04, "Ga": 0.2}, "cell_ang": [[7.705, -4.448, 0.0], [0.0, 8.897, 0.0], [0.0, 0.0, 12.582]], "atoms_ang": ["Cu 1.302 0.740 1.058", "Cu 2.594 2.949 1.017", "Cu 3.816 0.765 1.031", "Cu 5.114 2.953 1.074", "Cu 6.407 0.711 1.090", "Cu 0.030 7.366 1.084", "Cu 1.314 5.169 1.047", "Cu 2.543 -1.482 1.069", "Cu 3.869 5.178 1.038", "Ga 5.038 -1.454 0.953", "Ga 6.472 -3.774 1.053", "Cu 0.006 2.961 1.054", "Cu 2.596 1.459 3.149", "Cu 3.893 3.727 3.149", "Cu 5.119 1.520 3.133", "Cu 6.439 3.716 3.149", "Cu 0.012 5.935 3.140", "Cu 1.297 -0.740 3.152", "Cu 2.578 5.954 3.139", "Cu 3.821 -0.726 3.142", "Cu 5.137 -2.968 3.145", "Ga 6.352 -0.745 3.169", "Cu 0.030 1.472 3.172", "Ga 1.409 3.670 3.090", "Cu 0.011 0.033 5.238", "Cu 1.317 2.216 5.261", "Cu 2.549 0.011 5.222", "Cu 3.835 2.244 5.244", "Cu 5.100 0.039 5.227", "Ga 6.370 2.332 5.256", "Ga 0.073 4.492 5.306", "Cu 1.294 6.710 5.248", "Cu 2.607 4.482 5.242", "Cu 3.832 -2.206 5.212", "Cu 5.123 4.511 5.233", "Cu 6.429 -2.203 5.245", "Cu 1.297 0.709 7.333", "Cu 2.603 2.976 7.345", "Cu 3.794 0.746 7.297", "Cu 5.118 2.989 7.338", "Cu 6.407 0.729 7.331", "Cu 0.008 7.419 7.343", "Cu 1.297 5.200 7.390", "Cu 2.522 -1.493 7.324", "Cu 3.833 5.182 7.327", "Ga 5.043 -1.493 7.317", "Cu 6.416 -3.680 7.304", "Ga 0.089 2.901 7.441", "Cu 2.540 1.480 9.442", "Cu 3.829 3.725 9.430", "Ga 5.046 1.425 9.369", "Ga 6.442 3.811 9.377", "Cu -0.037 5.938 9.451", "Cu 1.305 -0.748 9.415", "Cu 2.557 5.910 9.419", "Cu 3.812 -0.770 9.425", "Cu 5.118 -2.951 9.447", "Cu 6.430 -0.764 9.437", "Cu 0.035 1.480 9.506", "Cu 1.297 3.714 9.484", "Cu 0.026 -0.028 11.540", "Cu 1.292 2.221 11.551", "Cu 2.555 0.011 11.529", "Cu 3.820 2.212 11.526", "Cu 5.127 -0.021 11.490", "Ga 6.368 2.173 11.643", "Cu 0.020 4.422 11.551", "Ga 1.374 6.644 11.534", "Cu 2.601 4.414 11.542", "Cu 3.863 -2.248 11.477", "Cu 5.137 4.432 11.519", "Cu 6.438 -2.229 11.533"]}, "run_times": ["r²SCAN relaxation of the perfect crystal, in our DFT code (1 atoms): 12 s on 8 vCPUs (AMD EPYC).", "r²SCAN relaxation and single point of the perfect alloy, in our DFT code, 3 runs (72 atoms): 573 to 599 s each on 16 vCPUs (AMD EPYC).", "r²SCAN relaxation and single point of the alloy, slipped on one plane, in our DFT code, 18 runs (72 atoms): 423 to 646 s each on 16 vCPUs (AMD EPYC).", "PBEsol search for the perfect crystal's volume, in our DFT code (1 atoms): 4 s on 8 vCPUs (AMD EPYC).", "PBEsol single points on r²SCAN's structures, in our DFT code, 7 runs (72 atoms): 164 to 214 s each on 16 vCPUs (AMD EPYC).", "RPBE search for the perfect crystal's volume, in our DFT code (1 atoms): 6 s on 8 vCPUs (AMD EPYC).", "RPBE single points on r²SCAN's structures, in our DFT code, 7 runs (72 atoms): 162 to 203 s each on 16 vCPUs (AMD EPYC)."]}